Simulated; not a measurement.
{"formula": "Ag2PdF8", "space_group": "P2_1/c", "property": "a calculation that gave no result", "of": {"calculation": "magnetocrystalline anisotropy", "settings": {"functional": "r2SCAN", "self-consistent": false}}, "method": {"name": "magnetocrystalline anisotropy, for the crystal as relaxed in r²SCAN", "program": "dft"}, "notes": ["The remaining notes are on the crystal's structure and ground state.", "r²SCAN can choose the wrong magnetic order, or give one to a crystal that really has none."], "caution": "The crystal's structure or ground state is in some doubt; see the notes after the results.", "structure": {"cell": {"a": 4.508, "b": 11.695, "c": 6.831, "beta": 128.94}, "sites": [["Ag", "4e", 0.2748, 0.1902, 0.5341], ["Pd", "2a", 0, 0, 0], ["F", "4e", 0.0768, 0.5995, 0.3108], ["F", "4e", 0.0948, 0.13, 0.8719], ["F", "4e", 0.4008, 0.7233, 0.1366], ["F", "4e", 0.5231, 0.521, 0.7914]], "relaxed_in": "r²SCAN", "starting_structure": "a guess, made by putting other elements into another crystal's structure, and relaxing or resizing it with learned potentials"}, "ground_state": {"method": "r²SCAN", "program": "dft", "energy_above_hull_meV_per_atom": 32, "magnetic_order": "ferromagnetic"}, "notes_on_the_results": {"notes": ["The anisotropy is not settled, since second variation couldn't be solved, and self-consistent runs alone aren't made for an order of so low a symmetry. The finest k-mesh has 64 points, with a smearing of 0.05 eV.", "The remaining notes are on the crystal's structure and ground state.", "Without a U, the gap in r²SCAN of a compound with moments on an open d shell can be several times too narrow."]}, "run_times": {"this_calculation": ["r²SCAN single point with force-theorem magnetic anisotropy, stopped by an error (22 atoms, 64 k-points, spin-polarised): 58 s on 16 vCPUs (AMD EPYC).", "r²SCAN single point (22 atoms, 64 k-points, spin-polarised): 31 s on 16 vCPUs (AMD EPYC).", "pymatgen, Ewald sums of magnetic dipoles: 1 s on 4 vCPUs (AMD EPYC).", "Together these used 24 vCPU-minutes."]}}